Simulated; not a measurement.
{"property": "segregation of a dopant, solute or vacancy to a planar fault", "host": "Mo", "host_structure": "bcc", "fault": "top of the slip by 1/2[1 -1 1] on (1 1 0)", "guest": "Ca on a site of Mo", "series": ["Guests on sites of Mo at the top of the slip by 1/2[1 -1 1] on (1 1 0) in bcc Mo"], "definition": "A segregation energy is that of the cell with the guest at a site, less that with it at the reference, 10.1 Å from the fault's middle. A negative one means that the fault binds the guest. The crystal has slipped by 0.50 of the vector, where its energy is highest, so a negative one lowers the barrier to slip.", "method": "r²SCAN, with plane waves and PAW, in a fixed periodic cell of 120 sites, in which the faults lie 22 Å apart and the guest 8.9 Å from its images. The learned potential PET-MAD, which knows no charge, relaxed 15 starts, with the guest or its neighbours pushed off each site. r²SCAN relaxed every atom, from each ideal site, keeping each start's symmetry, with each atomic plane's centre held sideways. The plane waves faded out smoothly about a cutoff of 450 eV, with Gaussian smearing of 0.2 eV, and energies are taken to zero width. It was relaxed on 4×3×1 k-points, and its energy is on 7×6×2 (generalised). The DFT code's search for lower electronic states ran on each final structure, on the coarser mesh, and included magnetic ones. PBEsol and RPBE repeated the main sites as single points on r²SCAN's structures, at 300 and 300 eV. The structures were scaled by 0.993 for PBEsol and 1.008 for RPBE, which brings the pure host to that functional's own volume. There is no spin–orbit coupling, and no vibration or temperature. Neighbours are listed out to 3.33 Å, or to 1.22 times the nearest one's distance if that is more.", "known_errors": "These segregation energies haven't been checked against measurements. Wider or longer cells, or denser k-meshes, moved the energies of ten substitutional solutes in nonmagnetic elemental metals by 0.005 eV (5%) on average, and at most by 0.02. Larger cells weren't tried in compounds. A search with three times the starts and no symmetry changed one of 13 cases drawn at random, none of them an interstitial, by over 0.01 eV. That was Ni in TiN, by 0.06, which can leave its site in several directions. A metal's expansion is an estimate, corrected by the finer mesh's stress and a guessed stiffness, and can differ by 0.05 Å from its relaxed structure's.", "segregation_energy_on_the_site_nearest_the_fault's_middle_eV": {"r2SCAN": -0.768, "PBEsol": -0.625, "RPBE": -0.668}, "agreement": "The methods agree on the sign. They span 0.143, or 21% of their mean size.", "sites": [{"height_ang": -1.21, "segregation_energy_eV": {"r2SCAN": -0.768, "PBEsol": -0.625, "RPBE": -0.668}, "r2SCAN": {"without_the_guest": {"neighbours_ang": "2 Mo at 2.723, 4 Mo at 2.729, 2 Mo at 2.787, 2 Mo at 3.145, 2 Mo at 3.151", "bader_charge_e": -0.01}, "neighbours_ang": "2 Mo at 2.808, 2 Mo at 2.835, 2 Mo at 2.885, 1 Mo at 2.904, 1 Mo at 2.909, 2 Mo at 3.206, 2 Mo at 3.240", "move_off_the_site_ang": 0.13, "bader_charge_e": 1.09, "segregation_on_the_coarser_mesh_eV": -0.787}}, {"height_ang": -3.44, "segregation_energy_eV": {"r2SCAN": 0.035, "PBEsol": 0.073, "RPBE": 0.058}, "r2SCAN": {"without_the_guest": {"neighbours_ang": "4 Mo at 2.723, 4 Mo at 2.729, 4 Mo at 3.146, 2 Mo at 3.151", "bader_charge_e": 0.0}, "neighbours_ang": "4 Mo at 2.806, 4 Mo at 2.829, 2 Mo at 3.160, 2 Mo at 3.178, 2 Mo at 3.182", "move_off_the_site_ang": 0.03, "bader_charge_e": 1.05, "segregation_on_the_coarser_mesh_eV": 0.008}}, {"height_ang": -5.66, "segregation_energy_eV": {"r2SCAN": 0.005}, "r2SCAN": {"without_the_guest": {"neighbours_ang": "2 Mo at 2.723, 6 Mo at 2.729, 2 Mo at 3.146, 4 Mo at 3.152", "bader_charge_e": 0.0}, "neighbours_ang": "4 Mo at 2.806, 2 Mo at 2.811, 2 Mo at 2.821, 2 Mo at 3.165, 4 Mo at 3.177", "move_off_the_site_ang": 0.01, "bader_charge_e": 1.05, "segregation_on_the_coarser_mesh_eV": -0.005}}, {"height_ang": -7.89, "segregation_energy_eV": {"r2SCAN": 0.001}, "r2SCAN": {"without_the_guest": {"neighbours_ang": "8 Mo at 2.729, 6 Mo at 3.151", "bader_charge_e": 0.0}, "neighbours_ang": "4 Mo at 2.807, 4 Mo at 2.814, 4 Mo at 3.171, 2 Mo at 3.178", "move_off_the_site_ang": 0.0, "bader_charge_e": 1.05, "segregation_on_the_coarser_mesh_eV": -0.008}}, {"height_ang": -10.11, "role": "the reference", "stands_at_eV": 0.0, "r2SCAN": {"without_the_guest": {"neighbours_ang": "8 Mo at 2.729, 6 Mo at 3.151", "bader_charge_e": 0.0}, "neighbours_ang": "4 Mo at 2.808, 4 Mo at 2.814, 4 Mo at 3.171, 2 Mo at 3.178", "move_off_the_site_ang": 0.0, "bader_charge_e": 1.05}}], "change_in_the_fault's_energy_for_each_percent_of_those_sites_mJ_per_m2": {"about": "It's an estimate for dilute guests spread at random, with no segregation. One part sums the energies on the 6 atomic planes of Mo nearest the fault, and is uncertain by about 0.7, from the reference alone. The other is from the fault's own stress, as each per cent changes the lattice by +0.126%, taken as alike along all axes.", "r2SCAN": -30.5, "its_parts": {"from_the_sites": -33.3, "from_the_lattice": 2.7}}, "relaxation_volume_at_the_reference_from_the_cell's_pressure_r2SCAN_ang3": 5.9, "clean_fault_r2SCAN": {"energy_mJ_per_m2": 1555, "expansion_along_the_normal_ang": 0.18, "volume_for_each_site_ang3": 15.77}, "perfect_crystal_r2SCAN": {"space_group": "Im-3m (229)", "unstrained_cell_to_which_the_indices_refer": {"a_ang": 3.151, "b_ang": 3.151, "c_ang": 3.151, "alpha": 90.0, "beta": 90.0, "gamma": 90.0}, "bulk_modulus_at_fixed_shape_and_sites_GPa": 272}, "structures_r2SCAN": {"about": "The atoms are those nearest the guest, in Å from it, with z along the fault's normal.", "cell_ang": [[7.277, -5.145, 0.0], [1.819, 10.291, 0.0], [0.455, -1.286, 22.457]], "at_a_height_of_-1.21_ang": ["Ca 0.000 0.000 0.000", "Mo 1.413 0.004 2.426", "Mo -1.419 0.010 2.426", "Mo 2.832 0.013 -0.078", "Mo -2.835 -0.006 -0.072", "Mo 0.916 1.320 -2.396", "Mo -0.921 -1.316 -2.397", "Mo 0.950 -2.740 -0.163", "Mo -0.955 2.743 -0.161", "Mo 1.826 2.630 -0.147", "Mo -1.835 -2.624 -0.148", "Mo 1.813 -1.275 -2.362", "Mo -1.817 1.282 -2.359", "Mo -0.483 -2.565 2.297", "Mo 0.475 2.572 2.297", "Mo 2.260 -2.532 2.275", "Mo -2.268 2.541 2.279", "Mo -3.640 2.579 -0.167", "Mo 3.631 1.293 -2.371", "Mo -3.637 -1.286 -2.372", "Mo 0.013 -3.869 -2.372", "Mo -0.017 3.874 -2.372", "Mo -0.002 0.004 -4.590", "Mo 3.189 2.567 2.283", "Mo -3.190 -2.565 2.286", "Mo 4.126 0.006 2.340", "Mo 0.463 -1.295 4.552", "Mo -0.468 1.301 4.552"], "at_the_reference": ["Ca 0.000 0.000 0.000", "Mo 2.807 -0.008 0.001", "Mo 0.941 -2.645 0.001", "Mo -0.943 2.645 0.002", "Mo -2.808 0.005 0.002", "Mo 0.936 1.324 -2.298", "Mo 0.937 1.324 2.298", "Mo -0.938 -1.325 2.299", "Mo -0.938 -1.327 -2.298", "Mo -1.826 1.291 -2.248", "Mo 1.825 -1.292 2.249", "Mo 1.826 -1.292 -2.248", "Mo -1.826 1.291 2.249", "Mo 1.835 2.595 0.002", "Mo -1.834 -2.597 0.002", "Mo 3.638 -2.574 0.001", "Mo -0.005 3.867 -2.232", "Mo 3.647 1.285 -2.234", "Mo -3.648 -1.286 -2.234", "Mo 3.647 1.284 2.236", "Mo -0.006 3.868 2.235", "Mo 0.005 -3.869 -2.233", "Mo -3.648 -1.285 2.236", "Mo 0.005 -3.870 2.235", "Mo 0.000 -0.001 -4.473", "Mo -0.001 -0.001 4.477"]}, "run_times": ["r²SCAN relaxation of the perfect crystal, in the DFT code (1 atoms): 13 s on 8 vCPUs (AMD EPYC).", "r²SCAN single points of the perfect crystal, in the DFT code (10 atoms): 82 s on 8 vCPUs (AMD EPYC).", "r²SCAN relaxations and single points along a slip, in the DFT code (10 atoms): 1,217 s on 16 vCPUs (AMD EPYC).", "a search of a guest's sites and forms on the learned potential PET-MAD (120 atoms): 42 s on 16 vCPUs (AMD EPYC).", "r²SCAN runs of the wide cell without a guest, in the DFT code, 2 runs (120 atoms): 319 to 1,211 s each on 16 vCPUs (AMD EPYC).", "r²SCAN relaxation and single point of a guest at one site, in the DFT code, 5 runs (120 atoms): 2,263 to 2,627 s each on 16 vCPUs (AMD EPYC, Intel Xeon).", "PBEsol search for the perfect crystal's volume, in the DFT code (1 atoms): 5 s on 8 vCPUs (AMD EPYC).", "PBEsol single points on r²SCAN's structures, in the DFT code, 3 runs (120 atoms): 460 to 767 s each on 16 vCPUs (AMD EPYC).", "RPBE search for the perfect crystal's volume, in the DFT code (1 atoms): 6 s on 8 vCPUs (AMD EPYC).", "RPBE single points on r²SCAN's structures, in the DFT code, 3 runs (120 atoms): 462 to 785 s each on 16 vCPUs (AMD EPYC)."]}